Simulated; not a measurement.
{"material": "Cc Cu₂GeSe₃(010) on R-3m SrCN₂(01-12)", "family": "junctions of semiconductors and insulators", "design": {"substrate": "SrCN2", "film": "Cu2GeSe3", "fit": 1}, "method": "One abrupt interface between two stoichiometric slabs in vacuum, at 0 K, with the film strained to the substrate. Indices are on the axes of each space group's standard setting. Each crystal was relaxed beforehand in r²SCAN+rVV10 in VASP. The learned potential PET-MAD ranked its faces and endings, and with D3 chose the arrangement, and but for magnetic metals and some other magnets set the film's thinning and inner displacements and each slab's far face, which DFT holds as they are. r²SCAN+rVV10 in our DFT code (PAW, 480 eV, dipole correction) relaxed up to 6 Å on each side of the interface, and the same atoms of each slab alone, for up to three pairs of endings. The values are those of the pair with the highest work of separation less the cost of its two cuts, which is the potential's less what the bare slabs gain in DFT. Band edges are those of the unstrained bulk crystals in HSE06, plus any spin–orbit shift from r²SCAN in VASP, lined up by the atoms' potentials in each slab's middle, and followed to the interface along any field there.", "check_against_measurements": {"summary": "The valence offsets were compared with published measurements on 103 pairs, whatever face was measured, and the conduction offsets on 40, many of them derived from measured gaps. They were 0.91 and 0.93 eV off (root mean square). Half of the valence offsets were within 0.38 eV, but 19 missed by over 1 eV, and the worst by 3.9 eV. Sorted afterwards, those with a face that is said to be made neutral by a partly filled plane, or with a warning of a field, did no better than predicting no change, and those with a gap of over 6 eV were about 1.2 eV off. The work and the dipole are unchecked. About a fifth of the library was added after this comparison: most of its magnets, ordered alloys and semimetals, every crystal of over 24 atoms, and those with Pr, Nd or a noble gas.", "properties": {"valence offset": {"bar": "missed, with a mean error in a change of 0.92 eV, against a bar of 0.35 and 1.76 for predicting no change", "least_change_taken_as_resolved": "0.95 eV"}, "conduction offset": {"bar": "missed, with a mean error in a change of 0.70 eV, against a bar of 0.35 and 1.42 for predicting no change", "least_change_taken_as_resolved": "0.95 eV"}}}, "known_limit": "Our DFT code often warns that a k-mesh, which is shifted off Γ, lacks the crystal's symmetry. For 107 bulk crystals with that warning, the HSE06 gaps were within 0.1 eV of VASP's. Its effect on the slabs is untested.", "warnings": ["Nothing tests how far the two crystals would react in time, or whether this interface could be grown. Other faces, endings or oxygen contents can give very different values."], "substrate": {"formula": "SrCN2", "space_group": "R-3m", "lattice_lengths_A": [3.952, 3.952, 15.122], "face": "(01-12)", "cells_in_the_ending": 1, "outer_planes_before_relaxing": "N, SrC at 0.5 Å, N at 1.0 Å", "on_the_relaxed_bare_face": "each element's outermost atom lies at a depth of 0.0 Å for N, 0.4 Å for C and 0.4 Å for Sr", "hse06_gap_eV": 4.41, "r2scan_rvv10_gap_without_spin_orbit_coupling_eV": 3.46, "spin_orbit_coupling_included": true, "bare_ionisation_energy_eV": 5.08, "bare_electron_affinity_eV": 0.68}, "film": {"formula": "Cu2GeSe3", "space_group": "Cc", "lattice_lengths_A": [6.754, 11.783, 6.797], "face": "(010)", "cells_in_the_ending": 1, "outer_planes_before_relaxing": "CuGeSe₂, Cu₂Se₂ at 1.9 Å", "on_the_relaxed_bare_face": "each element's outermost atom lies at a depth of 0.0 Å for Se, 0.8 Å for Ge and 0.8 Å for Cu", "note": "The lattice lengths are the unstrained crystal's, and the bare levels the strained film's.", "hse06_gap_eV": 0.48, "r2scan_rvv10_gap_without_spin_orbit_coupling_eV": 0.08, "spin_orbit_coupling_included": true, "bare_ionisation_energy_eV": 5.32, "bare_electron_affinity_eV": 4.84}, "fit": "1 cell of Cu₂GeSe₃(010) on 2 of SrCN₂(01-12), with [100] along [20-2-1], in 43.7 Å² and 96 atoms; the film is strained by +0.8% and +0.0% in the plane and −0.3% along its normal", "values": {"valence_offset_eV": 2.57, "conduction_offset_eV": -1.35, "work_of_separation_J_per_m2": 0.82, "shortest_distance_across_A": 2.06, "interface_dipole_eV": 2.81, "alignment": "straddling (type I), with the lower conduction edge in Cu₂GeSe₃ and the higher valence edge in Cu₂GeSe₃"}, "standard_errors": {}, "definitions": {"valence_offset_eV": "The film's valence edge less the substrate's.", "conduction_offset_eV": "The film's conduction edge less the substrate's.", "work_of_separation_J_per_m2": "The energy to part the interface into two relaxed slabs, with the film still strained.", "shortest_distance_across_A": "The shortest distance between an atom of the substrate and one of the film.", "interface_dipole_eV": "How far joining raises the film's levels against the substrate's, from where a common vacuum level puts them."}, "search": ["the learned potential PET-MAD, with D3's dispersion, relaxed 32 placings, and has a work of separation of 0.89 J/m² for this one", "SrCN₂ ends, before relaxing and in one cell of its face, in N, SrC at 0.5 Å, N at 1.0 Å", "Cu₂GeSe₃ ends, before relaxing and in one cell of its face, in CuGeSe₂, Cu₂Se₂ at 1.9 Å"], "other_endings": [], "bonding": "shortest distance across 2.06 Å (Ge–N, the film's atom first); contacts within 1.17 times their covalent radii and 0.7 Å of both atoms' shortest: Ge–N 2.3 per nm² at 2.06 Å, Cu–N 2.3 per nm² at 2.15 Å, Se–Sr 4.6 per nm² at 3.07–3.09 Å", "structure": {"cell_A": [[3.952, 5.533, 0.0], [-3.952, 5.533, 0.0], [0.0, 0.0, 53.76]], "symbols": "N Sr C N N Sr C N N Sr C N N Sr C N N Sr C N N Sr C N N Sr C N N Sr C N N Sr C N N Sr C N N Sr C N N Sr C N Se Se Cu Ge Cu Se Se Cu Ge Cu Se Se Se Se Cu Ge Cu Se Se Cu Ge Cu Se Se Se Se Cu Ge Cu Se Se Cu Ge Cu Se Se Se Se Cu Ge Cu Se Se Cu Ge Cu Se Se", "substrate_atoms": 48, "positions_from_the_learned_potential_A": [[0.0, 7.83, 6.8], [1.98, 3.84, 7.19], [0.0, 1.14, 7.15], [0.0, 11.02, 7.53], [1.98, 3.76, 9.76], [0.0, 5.4, 10.19], [-1.98, 8.16, 10.23], [-1.98, 7.03, 10.71], [-0.0, 10.72, 12.83], [-1.98, 6.83, 13.33], [-0.0, 4.07, 13.33], [0.0, 2.94, 13.84], [-1.98, 6.6, 15.94], [-0.0, 2.71, 16.45], [1.98, 5.48, 16.45], [1.98, 4.35, 16.96], [0.0, 8.06, 19.11], [1.98, 4.21, 19.56], [0.0, 1.43, 19.65], [0.01, 0.32, 20.2], [1.98, 3.92, 22.16], [-3.93, 5.56, 22.76], [1.98, 2.81, 22.66], [-1.98, 7.21, 23.18], [0.0, 2.3, 6.8], [-1.97, 3.84, 7.19], [0.0, 6.67, 7.15], [0.0, 5.49, 7.53], [-1.98, 3.76, 9.76], [0.0, 10.93, 10.19], [1.98, 8.16, 10.23], [1.98, 7.03, 10.71], [-0.0, 5.19, 12.83], [1.98, 6.83, 13.33], [-0.0, 9.6, 13.33], [0.0, 8.48, 13.84], [1.98, 6.6, 15.94], [-0.0, 8.24, 16.45], [-1.98, 5.48, 16.45], [-1.98, 4.35, 16.96], [-0.0, 2.53, 19.11], [-1.97, 4.22, 19.52], [0.0, 6.96, 19.66], [0.0, 5.85, 20.2], [-1.97, 3.78, 22.11], [-0.01, 5.56, 22.77], [-1.97, 2.76, 22.75], [1.99, 7.26, 23.46], [-2.02, 6.62, 46.87], [1.99, 6.58, 46.96], [0.0, 5.63, 46.1], [3.93, 5.56, 46.2], [1.95, 7.78, 44.88], [0.01, 9.24, 44.78], [-0.03, 3.7, 44.75], [-1.97, 7.88, 44.81], [0.08, 5.09, 42.85], [-0.11, 10.65, 42.83], [-2.01, 6.47, 42.83], [1.94, 6.57, 42.81], [-0.02, 9.34, 40.83], [-0.05, 3.69, 40.83], [1.87, 7.87, 40.82], [-1.89, 7.88, 40.8], [-0.01, 5.15, 38.92], [-1.98, 6.49, 38.89], [1.97, 6.49, 38.88], [-0.01, 10.68, 38.85], [2.06, 7.88, 36.97], [-2.09, 7.87, 36.95], [-0.05, 9.23, 36.94], [-0.02, 3.8, 36.94], [-2.0, 6.57, 34.95], [1.93, 6.46, 34.95], [-0.11, 5.1, 34.94], [0.08, 10.65, 34.93], [1.96, 7.91, 33.04], [-0.01, 9.26, 33.01], [-0.01, 3.72, 33.0], [-1.99, 7.92, 32.97], [0.08, 5.12, 31.09], [-0.11, 10.64, 31.07], [-2.02, 6.46, 31.06], [1.95, 6.57, 31.07], [0.0, 9.3, 29.13], [-0.04, 3.69, 29.1], [1.88, 7.83, 29.03], [-1.88, 7.88, 29.03], [-0.02, 5.17, 27.2], [-2.0, 6.45, 27.14], [1.98, 6.45, 27.09], [-0.0, 10.66, 27.18], [1.97, 8.03, 25.33], [-1.98, 7.75, 25.16], [-0.02, 9.27, 25.26], [0.02, 3.74, 25.29]], "relaxed_positions_A": [[0.0, 7.83, 6.8], [1.98, 3.84, 7.19], [0.0, 1.14, 7.15], [0.0, 11.02, 7.53], [1.98, 3.76, 9.76], [0.0, 5.4, 10.19], [-1.98, 8.16, 10.23], [-1.98, 7.03, 10.71], [0.0, 10.72, 12.83], [-1.98, 6.83, 13.33], [0.0, 4.07, 13.33], [0.0, 2.94, 13.84], [-1.98, 6.6, 15.94], [0.0, 2.71, 16.45], [1.98, 5.48, 16.45], [1.98, 4.35, 16.96], [0.0, 8.04, 19.07], [1.97, 4.18, 19.58], [-0.0, 1.4, 19.61], [-0.0, 0.29, 20.15], [1.97, 3.93, 22.12], [-3.94, 5.56, 22.77], [1.97, 2.8, 22.58], [-1.98, 7.2, 23.08], [0.0, 2.3, 6.8], [-1.97, 3.84, 7.19], [0.0, 6.67, 7.15], [0.0, 5.49, 7.53], [-1.98, 3.76, 9.76], [0.0, 10.93, 10.19], [1.98, 8.16, 10.23], [1.98, 7.03, 10.71], [0.0, 5.19, 12.83], [1.98, 6.83, 13.33], [0.0, 9.6, 13.33], [0.0, 8.48, 13.84], [1.98, 6.6, 15.94], [0.0, 8.24, 16.45], [-1.98, 5.48, 16.45], [-1.98, 4.35, 16.96], [-0.01, 2.51, 19.07], [-1.97, 4.19, 19.54], [0.0, 6.94, 19.62], [0.0, 5.83, 20.16], [-1.97, 3.77, 22.08], [-0.02, 5.57, 22.78], [-1.97, 2.73, 22.7], [1.98, 7.23, 23.41], [-2.01, 6.55, 46.83], [2.0, 6.51, 46.92], [0.01, 5.57, 46.06], [3.94, 5.5, 46.16], [1.97, 7.72, 44.84], [0.03, 9.18, 44.74], [-0.02, 3.63, 44.71], [-1.96, 7.81, 44.77], [0.09, 5.03, 42.81], [-0.09, 10.58, 42.79], [-2.0, 6.41, 42.78], [1.96, 6.5, 42.77], [-0.01, 9.27, 40.79], [-0.04, 3.63, 40.79], [1.88, 7.8, 40.78], [-1.88, 7.82, 40.76], [-0.0, 5.08, 38.88], [-1.97, 6.42, 38.85], [1.98, 6.42, 38.84], [-0.0, 10.62, 38.81], [2.07, 7.82, 36.92], [-2.07, 7.81, 36.91], [-0.03, 9.16, 36.9], [-0.01, 3.74, 36.9], [-1.99, 6.51, 34.91], [1.94, 6.39, 34.91], [-0.1, 5.04, 34.9], [0.09, 10.58, 34.89], [1.97, 7.85, 33.0], [0.0, 9.19, 32.97], [0.0, 3.66, 32.96], [-1.98, 7.85, 32.93], [0.09, 5.05, 31.05], [-0.1, 10.57, 31.03], [-2.01, 6.4, 31.02], [1.96, 6.51, 31.02], [0.01, 9.25, 29.08], [-0.03, 3.62, 29.05], [1.9, 7.79, 29.02], [-1.87, 7.81, 28.99], [-0.0, 5.11, 27.18], [-1.99, 6.39, 27.09], [1.98, 6.41, 27.06], [-0.01, 10.61, 27.14], [1.97, 7.99, 25.32], [-1.98, 7.74, 25.15], [-0.03, 9.23, 25.2], [0.02, 3.7, 25.24]], "largest_force_eV_per_A": 0.058}, "run_times": ["structure search with the learned potential PET-MAD and D3 (96 atoms): 224 s on 16 vCPUs (AMD EPYC).", "r²SCAN+rVV10 potentials and edges of a bulk crystal in our DFT code, 2 runs (4 to 12 atoms): 8 to 21 s each on 16 vCPUs (AMD EPYC).", "HSE06 band edges of a bulk crystal in our DFT code, 2 runs (4 to 12 atoms): 6 to 28 s each on 16 vCPUs (AMD EPYC).", "r²SCAN+rVV10 relaxation of a slab in our DFT code, 3 runs (48 to 96 atoms): 83 to 2,483 s each on 16 vCPUs (Intel Xeon).", "r²SCAN+rVV10 single point of a slab in our DFT code, 3 runs (48 to 96 atoms): 40 to 178 s each on 16 vCPUs (AMD EPYC, Intel Xeon)."]}